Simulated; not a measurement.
{"property": "wetting of a surface by a metal: the energies of its first pseudomorphic layers", "metal": "Ir", "substrate": "Mo(110)", "series": ["Whole layers on Mo(110), by the metal", "Whole layers of Ir, by the substrate"], "slab": "The slab was cut from the bulk crystal, and its lowest 2 atoms are held. Its cell has 8 atoms.", "method": "Plane-wave PAW DFT, with a dipole correction, a 17×15 k-mesh and 0.15 eV of Gaussian smearing, from which the energies are extrapolated to none. r²SCAN+rVV10 (cutoff 570 eV) chose the structures. PBEsol (420 eV), rev-vdW-DF2 (420 eV) and RPBE (420 eV) relaxed those again wherever they give a value, with no wider search. Each of these has its own lattice constant. In the DFT code each final energy had a search for lower electronic states with collinear spins, which doesn't try every magnetic order. There is no spin–orbit, zero-point or thermal term, and no vibrations were calculated. The free atom is in each method's lowest state, which needn't be the real atom's.", "search": "Each layer has one atom in the face's smallest cell. It was relaxed from each deep hollow of the best stack so far. Each method then relaxed the best again from a shifted start with no symmetry, while the other places may be saddles. The buried layer began as the first, with its atom and the substrate's top one swapped. The face's smallest cell allows nothing with a longer period, such as a slightly denser or looser layer, a dislocation, a ripple, or an alloy or antiferromagnetic order within a layer, any of which could lie lower. The clean face is unreconstructed too, which favours wetting where the real one reconstructs.", "definitions": "A layer's energy is the best stack's with it less the best without it, for each atom, over the unstrained bulk metal. If the first is negative, a whole layer is lower than large islands on this bare surface, so the metal wets it in equilibrium. If it's positive, this pseudomorphic layer alone doesn't wet.", "known_errors": "This method missed our own mark against measurements. In r²SCAN+rVV10 the first layer's sign gave the observed growth in 29 of 35 pairs, and wrongly said 'wets' in 1 and 'does not wet' in 5, while guessing that metals alone are wetted gets 29. Most of the latter misses are cobalt's. Real growth needn't be in equilibrium, and no nitride or carbide was among those pairs. On twelve of their own faces, metals' layers, which should be zero, were within 0.04 eV of it (about 1% of their cohesive energies). The smallest cell can hold a layer that isn't stable. Growing a stack layer by layer can miss a lower one. ", "layers'_energies_over_the_bulk_metal_eV": {"layer 1": {"r²SCAN+rVV10": -0.39, "PBEsol": -0.38, "rev-vdW-DF2": -0.42, "RPBE": -0.46}, "layer 2": {"r²SCAN+rVV10": 0.59, "PBEsol": 0.56, "rev-vdW-DF2": 0.53, "RPBE": 0.53}, "layer 3": {"r²SCAN+rVV10": 0.28, "PBEsol": 0.28, "rev-vdW-DF2": 0.26, "RPBE": 0.25}}, "agreement_on_the_sign": {"layer 1": "all 4 methods agree", "layer 2": "all 4 methods agree", "layer 3": "all 4 methods agree"}, "first_layer's_change_of_the_surface_energy_J_per_m2": {"r²SCAN+rVV10": -0.89, "PBEsol": -0.87, "rev-vdW-DF2": -0.96, "RPBE": -1.03}, "first_layer's_binding_against_free_atoms_eV": {"r²SCAN+rVV10": 7.97, "PBEsol": 8.75, "rev-vdW-DF2": 8.13, "RPBE": 6.99}, "first_layer_buried_under_the_substrate's_top_layer_over_lying_on_it_eV": {"r²SCAN+rVV10": 0.42, "PBEsol": 0.39, "rev-vdW-DF2": 0.41, "RPBE": 0.46}, "free_atom's_unpaired_electrons": {"r²SCAN+rVV10": 3.0, "PBEsol": 3.0, "rev-vdW-DF2": 3.0, "RPBE": 3.0}, "bulk_metal_cohesive_energy_eV": {"r²SCAN+rVV10": 7.58, "PBEsol": 8.38, "rev-vdW-DF2": 7.71, "RPBE": 6.53}, "in_r²SCAN+rVV10": {"surface_cell_ang": [[2.722, 0.0], [1.815, 2.566]], "bulk_metal": "fcc, with a = 3.834 Å", "principal_strains_of_the_layers_percent": {"against its own fcc (111)": [15.9, -5.3], "against bcc (110) at the same volume per atom": [3.3, 3.3]}, "clean_slab": {"work_function_eV": 4.72}, "with 1 layer": {"neighbours_beneath_from_the_first_layer_up": ["1 Mo at 2.61 Å and 2 Mo at 2.63 Å"], "bader_charges_from_the_first_layer_up_e": [-0.46], "Hirshfeld_moments_from_the_first_layer_up_muB": [0.0], "top_layer's_d_band_centre_within_-10_to_8_eV_of_the_Fermi_level_eV": -2.13, "work_function_eV": 4.75, "atoms_ang": ["Mo 0.000 0.000 2.000", "Mo 0.907 1.283 4.223", "Mo 0.000 0.001 6.450", "Mo 0.909 1.284 8.675", "Mo 0.004 0.000 10.905", "Mo 0.911 1.285 13.128", "Mo -0.008 0.011 15.347", "Mo 0.872 1.315 17.584", "Ir 2.255 2.258 19.611"]}, "with 2 layers": {"neighbours_beneath_from_the_first_layer_up": ["2 Mo at 2.67 Å and 1 Mo at 2.70 Å", "1 Ir at 2.62 Å and 2 Ir at 2.68 Å, and straight above Mo at a depth of 4.18 Å"], "bader_charges_from_the_first_layer_up_e": [-0.3, -0.09], "Hirshfeld_moments_from_the_first_layer_up_muB": [0.17, 0.48], "top_layer's_d_band_centre_within_-10_to_8_eV_of_the_Fermi_level_eV": -2.09, "work_function_eV": 5.63, "atoms_ang": ["Mo 0.000 0.000 2.000", "Mo 0.907 1.283 4.223", "Mo 0.001 0.000 6.449", "Mo 0.910 1.284 8.674", "Mo 0.003 0.001 10.900", "Mo 0.914 1.284 13.123", "Mo 0.019 -0.007 15.344", "Mo 0.940 1.267 17.572", "Ir 1.418 2.855 19.670", "Ir 5.558 3.778 21.750"]}, "with 3 layers": {"neighbours_beneath_from_the_first_layer_up": ["3 Mo at 2.68 Å", "1 Ir at 2.63 Å and 2 Ir at 2.72 Å, and straight above Mo at a depth of 4.21 Å", "1 Ir at 2.62 Å, 1 Ir at 2.65 Å and 1 Ir at 2.66 Å"], "top_layer's_other_places_over_this_one_eV": {"1 Ir at 2.61 Å and 2 Ir at 2.64 Å, and straight above Ir at a depth of 4.15 Å": 0.01}, "bader_charges_from_the_first_layer_up_e": [-0.37, 0.07, -0.08], "Hirshfeld_moments_from_the_first_layer_up_muB": [-0.04, 0.09, 0.36], "top_layer's_d_band_centre_within_-10_to_8_eV_of_the_Fermi_level_eV": -2.05, "work_function_eV": 5.51, "atoms_ang": ["Mo 0.000 0.000 2.000", "Mo 0.907 1.283 4.223", "Mo 0.000 0.000 6.450", "Mo 0.907 1.282 8.674", "Mo -0.002 -0.001 10.900", "Mo 0.906 1.283 13.126", "Mo 0.010 -0.008 15.342", "Mo 0.931 1.265 17.572", "Ir 1.382 2.873 19.669", "Ir 5.552 3.777 21.785", "Ir 6.942 4.712 23.842"]}, "with the buried layer": {"top_atoms_ang": ["Mo 0.925 1.272 13.125", "Mo 0.021 -0.014 15.343", "Ir 0.500 1.572 17.487", "Mo 1.911 2.498 19.570"]}}, "run_times": ["r²SCAN+rVV10 relaxation of a bulk metal in the DFT code, 2 runs (1 atoms): 9 to 12 s each on 8 vCPUs (AMD EPYC).", "r²SCAN+rVV10 relaxation of a clean slab (8 atoms): 81 s on 16 vCPUs (AMD EPYC).", "r²SCAN+rVV10 relaxation of whole layers, with the search for lower states, in the DFT code, 10 runs (9 to 11 atoms): 253 to 803 s each on 8 vCPUs (AMD EPYC).", "r²SCAN+rVV10 relaxation of whole layers from a shifted start, with no symmetry, in the DFT code, 4 runs (9 to 11 atoms): 59 to 552 s each on 8 vCPUs (AMD EPYC, Intel Xeon).", "PBEsol relaxation of a bulk metal in the DFT code, 2 runs (1 atoms): 7 to 8 s each on 8 vCPUs (AMD EPYC).", "PBEsol relaxation of a clean slab (8 atoms): 17 s on 16 vCPUs (AMD EPYC).", "PBEsol relaxation of whole layers, with the search for lower states, in the DFT code, 4 runs (9 to 11 atoms): 71 to 174 s each on 8 vCPUs (AMD EPYC).", "PBEsol relaxation of whole layers from a shifted start, with no symmetry, in the DFT code, 4 runs (9 to 11 atoms): 36 to 51 s each on 8 vCPUs (AMD EPYC).", "rev-vdW-DF2 relaxation of a bulk metal in the DFT code, 2 runs (1 atoms): 7 s each on 8 vCPUs (AMD EPYC).", "rev-vdW-DF2 relaxation of a clean slab (8 atoms): 16 s on 16 vCPUs (AMD EPYC).", "rev-vdW-DF2 relaxation of whole layers, with the search for lower states, in the DFT code, 4 runs (9 to 11 atoms): 82 to 151 s each on 8 vCPUs (AMD EPYC).", "rev-vdW-DF2 relaxation of whole layers from a shifted start, with no symmetry, in the DFT code, 4 runs (9 to 11 atoms): 34 to 73 s each on 8 vCPUs (AMD EPYC, Intel Xeon).", "RPBE relaxation of a bulk metal in the DFT code, 2 runs (1 atoms): 7 to 9 s each on 8 vCPUs (AMD EPYC).", "RPBE relaxation of a clean slab (8 atoms): 15 s on 16 vCPUs (AMD EPYC).", "RPBE relaxation of whole layers, with the search for lower states, in the DFT code, 4 runs (9 to 11 atoms): 79 to 190 s each on 8 vCPUs (AMD EPYC).", "RPBE relaxation of whole layers from a shifted start, with no symmetry, in the DFT code, 4 runs (9 to 11 atoms): 32 to 46 s each on 8 vCPUs (AMD EPYC).", "r²SCAN+rVV10 single point of a clean slab, with the search for lower states, in the DFT code (8 atoms): 99 s on 16 vCPUs (AMD EPYC).", "r²SCAN+rVV10 states of a free atom in the DFT code (1 atoms): 242 s on 8 vCPUs (AMD EPYC).", "PBEsol single point of a clean slab, with the search for lower states, in the DFT code (8 atoms): 32 s on 16 vCPUs (AMD EPYC).", "PBEsol states of a free atom in the DFT code (1 atoms): 30 s on 8 vCPUs (AMD EPYC).", "rev-vdW-DF2 single point of a clean slab, with the search for lower states, in the DFT code (8 atoms): 39 s on 16 vCPUs (AMD EPYC).", "rev-vdW-DF2 states of a free atom in the DFT code (1 atoms): 164 s on 8 vCPUs (AMD EPYC).", "RPBE single point of a clean slab, with the search for lower states, in the DFT code (8 atoms): 37 s on 16 vCPUs (AMD EPYC).", "RPBE states of a free atom in the DFT code (1 atoms): 49 s on 8 vCPUs (AMD EPYC)."]}